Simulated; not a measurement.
{"material": "Pbcn BiVO₄(010) on P-3m1 BaMg₂P₂(0001)", "family": "junctions of semiconductors and insulators", "design": {"substrate": "BaMg2P2", "film": "BiVO4 Pbcn", "fit": 1}, "method": "One abrupt interface between two stoichiometric slabs in vacuum, at 0 K, with the film strained to the substrate. Indices are on the axes of each space group's standard setting. Each crystal was relaxed beforehand in r²SCAN+rVV10 in VASP. The learned potential PET-MAD ranked its faces and endings, and with D3 chose the arrangement, and but for magnetic metals and some other magnets set the film's thinning and inner displacements and each slab's far face, which DFT holds as they are. r²SCAN+rVV10 in our DFT code (PAW, 480 eV, dipole correction) relaxed up to 6 Å on each side of the interface, and the same atoms of each slab alone, for up to three pairs of endings. The values are those of the pair with the highest work of separation less the cost of its two cuts, which is the potential's less what the bare slabs gain in DFT. Band edges are those of the unstrained bulk crystals in HSE06, plus any spin–orbit shift, lined up by the atoms' potentials in each slab's middle, and followed to the interface along any field there. The spin–orbit shifts of BiVO₄ are HSE06's own, on that build. They're how far the whole zone's edges move, against the mean potential, when the coupling is turned on. The spin–orbit shifts of BaMg₂P₂ are from r²SCAN in VASP.", "check_against_measurements": {"summary": "The valence offsets were compared with published measurements on 103 pairs, whatever face was measured, and the conduction offsets on 40, many of them derived from measured gaps. They were 0.91 and 0.93 eV off (root mean square). Half of the valence offsets were within 0.38 eV, but 19 missed by over 1 eV, and the worst by 3.9 eV. Sorted afterwards, those with a face that is said to be made neutral by a partly filled plane, or with a warning of a field, did no better than predicting no change, and those with a gap of over 6 eV were about 1.2 eV off. The work and the dipole are unchecked. About a fifth of the library was added after this comparison: most of its magnets, ordered alloys and semimetals, every crystal of over 24 atoms, and those with Pr, Nd or a noble gas.", "properties": {"valence offset": {"bar": "missed, with a mean error in a change of 0.92 eV, against a bar of 0.35 and 1.76 for predicting no change", "least_change_taken_as_resolved": "0.95 eV"}, "conduction offset": {"bar": "missed, with a mean error in a change of 0.70 eV, against a bar of 0.35 and 1.42 for predicting no change", "least_change_taken_as_resolved": "0.95 eV"}}}, "warnings": ["Nothing tests how far the two crystals would react in time, or whether this interface could be grown. Other faces, endings or oxygen contents can give very different values."], "caution": "Some of these results are doubtful; see the notes after them.", "substrate": {"formula": "BaMg2P2", "space_group": "P-3m1", "lattice_lengths_A": [4.35, 4.35, 7.578], "face": "(0001)", "cells_in_the_ending": 1, "outer_planes_before_relaxing": "Mg, P at 0.8 Å, Ba at 2.9 Å", "on_the_relaxed_bare_face": "each element's outermost atom lies at a depth of 0.0 Å for Mg, 0.6 Å for P and 2.7 Å for Ba", "hse06_gap_eV": 1.76, "r2scan_rvv10_gap_without_spin_orbit_coupling_eV": 1.44, "spin_orbit_coupling_included": true, "bare_ionisation_energy_eV": 4.38, "bare_electron_affinity_eV": 2.63}, "film": {"formula": "BiVO4", "space_group": "Pbcn", "lattice_lengths_A": [5.014, 11.925, 5.257], "face": "(010)", "cells_in_the_ending": 1, "outer_planes_before_relaxing": "O₂, BiV at 1.0 Å, O₂ at 1.9 Å, O₂ at 2.7 Å", "on_the_relaxed_bare_face": "each element's outermost atom lies at a depth of 0.0 Å for O, 1.0 Å for V and 1.1 Å for Bi", "note": "The lattice lengths are the unstrained crystal's, and the bare levels the strained film's.", "hse06_gap_eV": 3.38, "r2scan_rvv10_gap_without_spin_orbit_coupling_eV": 2.7, "spin_orbit_coupling_included": true, "bare_ionisation_energy_eV": 8.03, "bare_electron_affinity_eV": 4.65}, "fit": "3 cells of BiVO₄(010) on 5 of BaMg₂P₂(0001), with [10-1] along [1-100], in 81.9 Å² and 219 atoms; the film is strained by +5.0% and −1.3% in the plane and −1.5% along its normal", "values": {"valence_offset_eV": -2.77, "conduction_offset_eV": -1.15, "work_of_separation_J_per_m2": 1.09, "shortest_distance_across_A": 1.98, "interface_dipole_eV": 0.87, "alignment": "staggered (type II), with the lower conduction edge in BiVO₄ and the higher valence edge in BaMg₂P₂"}, "standard_errors": {}, "definitions": {"valence_offset_eV": "The film's valence edge less the substrate's.", "conduction_offset_eV": "The film's conduction edge less the substrate's.", "work_of_separation_J_per_m2": "The energy to part the interface into two relaxed slabs, with the film still strained.", "shortest_distance_across_A": "The shortest distance between an atom of the substrate and one of the film.", "interface_dipole_eV": "How far joining raises the film's levels against the substrate's, from where a common vacuum level puts them."}, "search": ["the learned potential PET-MAD, with D3's dispersion, relaxed 32 placings, and has a work of separation of 1.20 J/m² for this one", "BaMg₂P₂ ends, before relaxing and in one cell of its face, in Mg, P at 0.8 Å, Ba at 2.9 Å", "BiVO₄ ends, before relaxing and in one cell of its face, in O₂, BiV at 1.0 Å, O₂ at 1.9 Å, O₂ at 2.7 Å"], "other_endings": [], "bonding": "shortest distance across 1.98 Å (O–Mg, the film's atom first); contacts within 1.17 times their covalent radii and 0.7 Å of both atoms' shortest: O–Mg 7.3 per nm² at 1.98–2.31 Å, Bi–P 1.2 per nm² at 2.64 Å", "structure": {"cell_A": [[0.0, 7.534, 0.0], [-10.875, -3.767, 0.0], [0.0, 0.0, 60.48]], "symbols": "Mg P Ba P Mg Mg P Ba P Mg Mg P Ba P Mg Mg P Ba P Mg Mg P Ba P Mg Mg P Ba P Mg Mg P Ba P Mg Mg P Ba P Mg Mg P Ba P Mg Mg P Ba P Mg Mg P Ba P Mg Mg P Ba P Mg Mg P Ba P Mg Mg P Ba P Mg Mg P Ba P Mg O O Bi V O O O O V Bi O O O O Bi V O O O O V Bi O O O O Bi V O O O O V Bi O O O O Bi V O O O O V Bi O O O O Bi V O O O O V Bi O O O O Bi V O O O O V Bi O O O O Bi V O O O O V Bi O O O O Bi V O O O O V Bi O O O O Bi V O O O O V Bi O O O O Bi V O O O O V Bi O O O O Bi V O O O O V Bi O O O O Bi V O O O O V Bi O O", "substrate_atoms": 75, "positions_from_the_learned_potential_A": [[-6.53, 1.26, 7.84], [-8.7, 2.51, 8.39], [-8.7, 0.0, 10.57], [-6.52, 1.26, 12.66], [-8.7, 2.51, 13.41], [-6.52, 1.26, 15.27], [-8.7, 2.51, 16.03], [-8.7, 0.0, 18.13], [-6.52, 1.26, 20.23], [-8.7, 2.51, 20.99], [-6.52, 1.26, 22.85], [-8.7, 2.51, 23.61], [-8.72, 0.01, 25.81], [-6.48, 1.15, 28.36], [-8.82, 2.64, 28.83], [-2.18, 1.26, 7.84], [-4.35, 2.51, 8.39], [-4.35, 0.0, 10.57], [-2.17, 1.26, 12.66], [-4.35, 2.51, 13.41], [-2.17, 1.26, 15.27], [-4.35, 2.51, 16.03], [-4.35, 0.0, 18.13], [-2.17, 1.26, 20.23], [-4.35, 2.51, 20.99], [-2.17, 1.26, 22.85], [-4.35, 2.51, 23.61], [-4.35, -0.04, 25.76], [-2.12, 1.27, 27.51], [-4.1, 2.44, 28.6], [-4.36, 5.02, 7.84], [-6.53, -1.26, 8.39], [-6.52, 3.77, 10.57], [-4.35, 5.02, 12.66], [-6.52, -1.26, 13.41], [-4.35, 5.02, 15.27], [-6.52, -1.26, 16.03], [-6.52, 3.77, 18.13], [-4.35, 5.02, 20.23], [-6.52, -1.26, 20.99], [-4.35, 5.02, 22.85], [-6.52, -1.26, 23.61], [-6.54, 3.73, 25.81], [-4.31, 4.93, 27.87], [-6.54, -1.51, 28.58], [-8.71, -2.51, 7.84], [-0.0, 2.51, 8.39], [-10.87, -3.76, 10.57], [-8.7, -2.51, 12.66], [-0.0, 2.51, 13.41], [-8.7, -2.51, 15.27], [-0.0, 2.51, 16.03], [0.0, 0.0, 18.13], [-8.7, -2.51, 20.23], [-0.0, 2.51, 20.99], [-8.7, -2.51, 22.85], [-0.0, 2.51, 23.61], [-10.84, -3.75, 25.7], [-8.76, -2.51, 27.74], [-0.03, 2.67, 28.48], [-0.01, 5.02, 7.84], [-2.18, 6.28, 8.39], [-2.17, 3.77, 10.57], [-0.0, 5.02, 12.66], [-2.17, 6.28, 13.41], [-0.0, 5.02, 15.27], [-2.17, 6.28, 16.03], [-2.17, 3.77, 18.13], [-0.0, 5.02, 20.23], [-2.17, 6.28, 20.99], [-0.0, 5.02, 22.85], [-2.17, 6.28, 23.61], [-2.18, 3.8, 25.7], [-0.04, 5.1, 27.6], [-2.2, 6.42, 28.49], [-4.59, 4.34, 52.64], [-1.95, 4.75, 52.63], [-10.54, 0.78, 51.65], [-3.28, 4.55, 51.67], [-3.54, 6.15, 50.81], [-3.02, 2.95, 50.8], [-1.13, 4.83, 49.94], [-1.8, 0.5, 49.95], [-1.46, 6.43, 49.18], [-1.46, 2.66, 49.04], [-0.2, 6.71, 48.12], [-2.73, 6.15, 48.13], [-1.19, 3.96, 46.81], [-5.37, 5.13, 46.81], [-1.47, 6.42, 45.9], [-1.47, 2.66, 45.78], [-2.97, 2.99, 44.9], [-3.58, 6.1, 44.9], [-1.77, 0.44, 44.14], [-1.16, 4.88, 44.14], [-10.53, 0.78, 43.26], [-3.28, 4.55, 43.14], [-3.55, -0.53, 42.23], [-10.25, 2.08, 42.23], [-4.53, 4.26, 40.93], [-2.02, 4.83, 40.93], [-10.53, 0.78, 40.02], [-3.28, 4.54, 39.85], [-3.56, 6.13, 39.05], [-3.0, 2.96, 39.04], [-1.19, 4.85, 38.25], [-1.75, 0.48, 38.24], [-1.47, 6.43, 37.44], [-1.47, 2.66, 37.27], [-0.21, 6.71, 36.36], [-2.72, 6.14, 36.36], [-1.23, 3.99, 34.89], [-5.3, 5.01, 34.97], [-1.44, 6.19, 34.23], [-1.56, 2.58, 33.94], [-3.09, 3.08, 33.14], [-3.51, 6.01, 33.1], [-1.84, 0.78, 32.44], [-1.11, 4.92, 32.18], [-10.44, 0.73, 31.4], [-3.3, 4.54, 31.43], [-2.89, -0.57, 30.35], [-9.89, 2.01, 30.46], [-0.97, 0.57, 52.64], [-9.2, -2.78, 52.63], [-6.91, 4.55, 51.65], [-10.53, -2.99, 51.67], [-10.79, -1.38, 50.81], [-10.27, 2.95, 50.8], [-8.38, -2.71, 49.94], [-9.05, 0.5, 49.95], [-8.71, -1.1, 49.18], [-8.71, 2.66, 49.04], [-7.45, -0.83, 48.12], [-9.98, -1.38, 48.13], [-8.44, 3.96, 46.81], [-1.74, 1.36, 46.81], [-8.72, -1.11, 45.9], [-8.72, 2.66, 45.78], [-10.22, 2.99, 44.9], [-10.83, -1.44, 44.9], [-9.02, 0.44, 44.14], [-8.41, -2.65, 44.14], [-6.9, 4.54, 43.26], [-10.53, -2.98, 43.14], [-10.8, -0.53, 42.23], [-6.62, -1.69, 42.23], [-0.91, 0.49, 40.93], [-9.27, -2.71, 40.93], [-6.9, 4.54, 40.02], [-10.53, -2.99, 39.85], [-10.81, -1.41, 39.05], [-10.25, 2.96, 39.04], [-8.44, -2.69, 38.25], [-9.0, 0.48, 38.24], [-8.72, -1.11, 37.44], [-8.72, 2.66, 37.27], [-7.46, -0.82, 36.36], [-9.97, -1.4, 36.36], [-8.45, 3.98, 35.1], [-1.83, 1.41, 35.06], [-8.7, -0.96, 34.23], [-8.71, 2.72, 34.04], [-10.28, 3.05, 33.21], [-10.82, -1.49, 33.21], [-9.08, 0.42, 32.41], [-8.49, -2.56, 32.4], [-6.99, 4.64, 31.51], [-10.54, -2.95, 31.62], [-10.72, -0.7, 30.46], [-6.67, -1.47, 30.56], [-8.22, 0.57, 52.64], [-5.58, 0.98, 52.63], [-3.29, 0.78, 51.65], [-6.9, 0.78, 51.67], [-7.17, 2.38, 50.81], [-6.65, -0.82, 50.8], [-4.75, 1.06, 49.94], [-5.42, 4.26, 49.95], [-5.09, 2.66, 49.18], [-5.09, -1.11, 49.04], [-3.82, 2.94, 48.12], [-6.36, 2.39, 48.13], [-4.82, 0.2, 46.81], [-8.99, 1.36, 46.81], [-5.09, 2.66, 45.9], [-5.09, -1.11, 45.78], [-6.6, -0.78, 44.9], [-7.21, 2.33, 44.9], [-5.39, 4.21, 44.14], [-4.79, 1.11, 44.14], [-3.28, 0.78, 43.26], [-6.9, 0.78, 43.14], [-7.18, 3.24, 42.23], [-3.0, 2.08, 42.23], [-8.16, 0.49, 40.93], [-5.64, 1.06, 40.93], [-3.28, 0.78, 40.02], [-6.9, 0.78, 39.85], [-7.19, 2.36, 39.05], [-6.62, -0.81, 39.04], [-4.81, 1.08, 38.25], [-5.37, 4.24, 38.24], [-5.09, 2.66, 37.44], [-5.09, -1.11, 37.27], [-3.83, 2.94, 36.36], [-6.35, 2.37, 36.36], [-4.8, 0.12, 34.98], [-8.94, 1.36, 35.03], [-5.19, 2.86, 34.26], [-5.07, -1.14, 33.95], [-6.62, -0.87, 33.23], [-7.22, 2.51, 33.17], [-5.42, 4.2, 32.24], [-4.79, 0.72, 32.06], [-3.21, 0.77, 31.34], [-6.8, 0.77, 31.07], [-7.44, 3.47, 30.44], [-3.25, 2.21, 30.42]], "relaxed_positions_A": [[-6.53, 1.26, 7.84], [-8.7, 2.51, 8.39], [-8.7, 0.0, 10.57], [-6.52, 1.26, 12.66], [-8.7, 2.51, 13.41], [-6.52, 1.26, 15.27], [-8.7, 2.51, 16.03], [-8.7, 0.0, 18.13], [-6.52, 1.26, 20.23], [-8.7, 2.51, 20.99], [-6.52, 1.26, 22.85], [-8.7, 2.51, 23.61], [-8.73, 0.02, 25.75], [-6.45, 1.14, 28.37], [-8.87, 2.67, 28.81], [-2.18, 1.26, 7.84], [-4.35, 2.51, 8.39], [-4.35, 0.0, 10.57], [-2.17, 1.26, 12.66], [-4.35, 2.51, 13.41], [-2.17, 1.26, 15.27], [-4.35, 2.51, 16.03], [-4.35, 0.0, 18.13], [-2.17, 1.26, 20.23], [-4.35, 2.51, 20.99], [-2.17, 1.26, 22.85], [-4.35, 2.51, 23.61], [-4.31, -0.04, 25.71], [-2.07, 1.27, 27.56], [-4.05, 2.41, 28.62], [-4.36, 5.02, 7.84], [-6.53, -1.26, 8.39], [-6.52, 3.77, 10.57], [-4.35, 5.02, 12.66], [-6.52, -1.26, 13.41], [-4.35, 5.02, 15.27], [-6.52, -1.26, 16.03], [-6.52, 3.77, 18.13], [-4.35, 5.02, 20.23], [-6.52, -1.26, 20.99], [-4.35, 5.02, 22.85], [-6.52, -1.26, 23.61], [-6.53, 3.74, 25.74], [-4.29, 4.9, 28.0], [-6.54, -1.55, 28.59], [-8.71, -2.51, 7.84], [-0.0, 2.51, 8.39], [-10.87, -3.76, 10.57], [-8.7, -2.51, 12.66], [0.0, 2.51, 13.41], [-8.7, -2.51, 15.27], [0.0, 2.51, 16.03], [0.0, 0.0, 18.13], [-8.7, -2.51, 20.23], [0.0, 2.51, 20.99], [-8.7, -2.51, 22.85], [0.0, 2.51, 23.61], [-10.83, -3.76, 25.67], [-8.75, -2.5, 27.74], [0.0, 2.69, 28.49], [-0.01, 5.02, 7.84], [-2.18, 6.28, 8.39], [-2.17, 3.77, 10.57], [0.0, 5.02, 12.66], [-2.17, 6.28, 13.41], [0.0, 5.02, 15.27], [-2.17, 6.28, 16.03], [-2.17, 3.77, 18.13], [0.0, 5.02, 20.23], [-2.17, 6.28, 20.99], [0.0, 5.02, 22.85], [-2.17, 6.28, 23.61], [-2.17, 3.79, 25.69], [-0.04, 5.11, 27.63], [-2.18, 6.43, 28.51], [-4.62, 4.34, 52.61], [-1.98, 4.75, 52.6], [-10.57, 0.78, 51.62], [-3.31, 4.55, 51.64], [-3.57, 6.15, 50.78], [-3.05, 2.95, 50.77], [-1.16, 4.83, 49.91], [-1.83, 0.5, 49.92], [-1.49, 6.43, 49.15], [-1.49, 2.66, 49.01], [-0.23, 6.71, 48.09], [-2.76, 6.16, 48.1], [-1.22, 3.97, 46.78], [-5.39, 5.13, 46.78], [-1.49, 6.43, 45.87], [-1.5, 2.66, 45.75], [-3.0, 2.99, 44.87], [-3.61, 6.1, 44.87], [-1.8, 0.45, 44.11], [-1.19, 4.88, 44.11], [-10.56, 0.78, 43.23], [-3.31, 4.55, 43.11], [-3.58, -0.53, 42.2], [-10.28, 2.08, 42.2], [-4.56, 4.26, 40.9], [-2.05, 4.83, 40.9], [-10.56, 0.78, 39.99], [-3.3, 4.55, 39.82], [-3.59, 6.13, 39.02], [-3.03, 2.96, 39.01], [-1.22, 4.85, 38.22], [-1.78, 0.48, 38.21], [-1.49, 6.43, 37.41], [-1.49, 2.66, 37.24], [-0.24, 6.71, 36.33], [-2.75, 6.14, 36.33], [-1.24, 3.98, 34.9], [-5.29, 4.97, 34.97], [-1.48, 6.21, 34.12], [-1.58, 2.59, 33.96], [-3.09, 3.07, 33.13], [-3.56, 6.01, 33.05], [-1.87, 0.7, 32.48], [-1.12, 4.97, 32.17], [-10.44, 0.75, 31.42], [-3.34, 4.54, 31.31], [-2.95, -0.58, 30.36], [-9.86, 2.01, 30.47], [-0.99, 0.57, 52.61], [-9.23, -2.78, 52.6], [-6.94, 4.55, 51.62], [-10.56, -2.99, 51.64], [-10.82, -1.38, 50.78], [-10.3, 2.95, 50.77], [-8.41, -2.7, 49.91], [-9.08, 0.5, 49.92], [-8.74, -1.1, 49.15], [-8.74, 2.66, 49.01], [-7.48, -0.83, 48.09], [-10.01, -1.38, 48.1], [-8.47, 3.97, 46.78], [-1.77, 1.36, 46.78], [-8.74, -1.11, 45.87], [-8.75, 2.66, 45.75], [-10.25, 2.99, 44.87], [-10.86, -1.43, 44.87], [-9.05, 0.45, 44.11], [-8.44, -2.65, 44.11], [-6.93, 4.55, 43.23], [-10.56, -2.98, 43.11], [-10.83, -0.53, 42.2], [-6.65, -1.69, 42.2], [-0.94, 0.49, 40.9], [-9.3, -2.7, 40.9], [-6.93, 4.55, 39.99], [-10.55, -2.99, 39.82], [-10.84, -1.41, 39.02], [-10.28, 2.96, 39.01], [-8.47, -2.69, 38.22], [-9.03, 0.48, 38.21], [-8.74, -1.11, 37.41], [-8.74, 2.66, 37.24], [-7.49, -0.82, 36.33], [-10.0, -1.39, 36.33], [-8.51, 4.02, 35.12], [-1.85, 1.42, 35.1], [-8.74, -0.98, 34.16], [-8.74, 2.76, 34.04], [-10.3, 3.09, 33.2], [-10.87, -1.48, 33.18], [-9.12, 0.46, 32.48], [-8.57, -2.51, 32.37], [-7.02, 4.67, 31.53], [-10.58, -2.92, 31.56], [-10.69, -0.68, 30.48], [-6.7, -1.46, 30.56], [-8.24, 0.57, 52.61], [-5.6, 0.99, 52.6], [-3.32, 0.78, 51.62], [-6.93, 0.78, 51.64], [-7.2, 2.39, 50.78], [-6.68, -0.82, 50.77], [-4.78, 1.06, 49.91], [-5.45, 4.27, 49.92], [-5.12, 2.67, 49.15], [-5.12, -1.1, 49.01], [-3.85, 2.94, 48.09], [-6.39, 2.39, 48.1], [-4.85, 0.2, 46.78], [-9.02, 1.36, 46.78], [-5.12, 2.66, 45.87], [-5.12, -1.1, 45.75], [-6.63, -0.77, 44.87], [-7.24, 2.33, 44.87], [-5.42, 4.21, 44.11], [-4.82, 1.12, 44.11], [-3.31, 0.78, 43.23], [-6.93, 0.79, 43.11], [-7.21, 3.24, 42.2], [-3.03, 2.08, 42.2], [-8.19, 0.49, 40.9], [-5.67, 1.06, 40.9], [-3.31, 0.78, 39.99], [-6.93, 0.78, 39.82], [-7.21, 2.36, 39.02], [-6.65, -0.8, 39.01], [-4.84, 1.08, 38.22], [-5.4, 4.25, 38.21], [-5.12, 2.66, 37.41], [-5.12, -1.11, 37.24], [-3.86, 2.95, 36.33], [-6.38, 2.37, 36.33], [-4.86, 0.07, 34.99], [-8.94, 1.41, 35.05], [-5.19, 2.86, 34.16], [-5.1, -1.18, 33.94], [-6.64, -0.99, 33.2], [-7.26, 2.63, 33.15], [-5.4, 4.17, 32.18], [-4.84, 0.74, 32.08], [-3.24, 0.74, 31.38], [-6.81, 0.81, 30.97], [-7.48, 3.54, 30.43], [-3.24, 2.18, 30.45]], "largest_force_eV_per_A": 0.035}, "notes_on_the_results": {"warnings": ["The comparison with measurements had no search of the whole zone, and took every spin–orbit shift from r²SCAN, so it doesn't test how the edges of BiVO₄ are found here."]}, "run_times": ["structure search with the learned potential PET-MAD and D3 (219 atoms): 453 s on 16 vCPUs (AMD EPYC).", "r²SCAN+rVV10 potentials and edges of a bulk crystal in our DFT code, 2 runs (5 to 24 atoms): 4 to 9 s each on 16 vCPUs (AMD EPYC).", "HSE06 band edges of a bulk crystal in our DFT code (5 atoms): 8 s on 16 vCPUs (AMD EPYC).", "HSE06 band edges of a bulk crystal in our DFT code (24 atoms): 12 s on 60 vCPUs (AMD EPYC).", "r²SCAN+rVV10 relaxation of a slab in our DFT code, 3 runs (75 to 219 atoms): 71 to 747 s each on 16 vCPUs (Intel Xeon).", "r²SCAN+rVV10 single point of a slab in our DFT code, 3 runs (75 to 219 atoms): 112 to 438 s each on 16 vCPUs (AMD EPYC, Intel Xeon).", "HSE06 band edges of BaMg₂P₂, at listed points and over the zone, in our DFT code (5 atoms): 10 s on 16 vCPUs (AMD EPYC).", "HSE06 band edges of BiVO₄, at listed points and over the zone, in our DFT code (24 atoms): 27 s on 16 vCPUs (AMD EPYC).", "HSE06 band edges of BiVO₄ over the zone, without and with spin–orbit coupling, each started from r²SCAN, in our DFT code (24 atoms): 334 s on 16 vCPUs (Intel Xeon)."]}